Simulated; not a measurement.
{"series": "Slip in hexagonal-diamond Si", "what_changes": "the fault or slip", "about": "These values are gathered from the members' own records, and the series may have further members that aren't given here. A pair of members is compared in the methods that have both. The methods disagree on it if two put it in opposite orders, each by more than any stated margin, and it's otherwise too close to tell if one is within that margin. Signs are counted likewise. A percentage is null where the mean size is within the margin. Agreement between methods doesn't show that they're right.", "quantities": [{"quantity": "the highest energy on the straight path, in mJ/m²", "methods_and_checks": ["r²SCAN relaxed a member in the DFT code, with plane waves and PAW, and any other functional is a single point on that structure, scaled to its own volume but for HSE06 and TASK. The energy of slip hasn't been checked against measurements."], "members": [{"member": "slip by 1/3[-1 -1 2 3] on (1 1 -2 2)", "note": "In HSE06 the DFT code warned of gap_may_close. That is a numerical caution on a cell with little or no gap, and not a finding.", "r2SCAN": 2506.0, "HSE06": 2597.0, "PBEsol": 2295.0, "LDA": 2344.0}, {"member": "slip by 1/3[-1 2 -1 0] on (1 0 -1 0)", "r2SCAN": 1880.0, "HSE06": 2000.0, "PBEsol": 1496.0, "LDA": 1526.0}, {"member": "slip by 1/3[-1 2 -1 0] on (1 0 -1 0), between its closer planes", "r2SCAN": 2263.0, "HSE06": 2391.0, "PBEsol": 2172.0, "LDA": 2205.0}, {"member": "slip by 1/3[1 -1 0 0] on (0 0 0 1), in the glide set", "r2SCAN": 1886.0, "HSE06": 1973.0, "PBEsol": 1741.0, "LDA": 1764.0}, {"member": "slip by 1/3[2 -1 -1 0] on (0 0 0 1), in the shuffle set", "r2SCAN": 1981.0, "HSE06": 2113.0, "PBEsol": 1621.0, "LDA": 1659.0}, {"member": "slip by [0 0 0 1] on (1 0 -1 0)", "r2SCAN": 1454.0, "HSE06": 1553.0, "PBEsol": 1211.0, "LDA": 1235.0}], "agreement": {"margin": 5.0, "all methods": {"on_each_member's_sign": {"agree": 6, "disagree": 0}, "on_each_pair's_order": {"agree": 13, "disagree": 2}}, "HSE06 against r2SCAN": {"on_each_member's_sign": {"agree": 6, "disagree": 0}, "on_each_pair's_order": {"agree": 14, "disagree": 1}, "mean_difference": 110.0, "mean_absolute_difference_as_percent_of_the_mean_size": 5.5, "mean_absolute_difference_in_changes_between_members_as_percent_of_their_mean_size": 5.5}, "PBEsol against r2SCAN": {"on_each_member's_sign": {"agree": 6, "disagree": 0}, "on_each_pair's_order": {"agree": 14, "disagree": 1}, "mean_difference": -239.0, "mean_absolute_difference_as_percent_of_the_mean_size": 12.0, "mean_absolute_difference_in_changes_between_members_as_percent_of_their_mean_size": 32.9}, "LDA against r2SCAN": {"on_each_member's_sign": {"agree": 6, "disagree": 0}, "on_each_pair's_order": {"agree": 14, "disagree": 1}, "mean_difference": -206.0, "mean_absolute_difference_as_percent_of_the_mean_size": 10.3, "mean_absolute_difference_in_changes_between_members_as_percent_of_their_mean_size": 32.9}}}]}